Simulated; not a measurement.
{"series": "Pairs of P on a site of Ge with a defect on a site of Ge in quartz-type GeO2, at the charge +1", "what_changes": "the partner", "about": "These values are gathered from the members' own records, and the series may have further members that aren't given here. A pair of members is compared in the methods that have both. The methods disagree on it if two put it in opposite orders, each by more than any stated margin, and it's otherwise too close to tell if one is within that margin. Signs are counted likewise. A percentage is null where the mean size is within the margin. Agreement between methods doesn't show that they're right.", "quantities": [{"quantity": "the relaxation volume with the Fermi level tied to the conduction band's edge, in Å³", "methods_and_checks": ["Plane-wave PAW DFT, from supercells' stresses, with each method on its own lattice. Against measurements, and as a share of their mean size, HSE06 missed the volumes of 12 dopants in Si, Ge, GaAs and diamond by 20% on average, the pressure shifts of 16 levels in Si, Ge, GaAs and InP by 19%, and the traceless dipoles of 6 defects in Si and diamond by 26%, with every clear sign right. Most of those levels' shifts are largely the band's own. No other host was checked, and so no oxide or nitride."], "members": [{"member": "Al on a site of Ge", "HSE06": 1.3, "DD-r²SCAN": 1.3, "r²SCAN": 0.6}, {"member": "Hf on a site of Ge", "HSE06": 17.7, "DD-r²SCAN": 16.5, "r²SCAN": 14.6}], "agreement": {"margin": 0.7, "all methods": {"on_each_member's_sign": {"agree": 1, "disagree": 0, "too_close_to_tell": 1}, "on_each_pair's_order": {"agree": 1, "disagree": 0}}, "DD-r²SCAN against HSE06": {"on_each_member's_sign": {"agree": 2, "disagree": 0}, "on_each_pair's_order": {"agree": 1, "disagree": 0}, "mean_difference": -0.6, "mean_absolute_difference_as_percent_of_the_mean_size": 6.3, "mean_absolute_difference_in_changes_between_members_as_percent_of_their_mean_size": 7.3}, "r²SCAN against HSE06": {"on_each_member's_sign": {"agree": 1, "disagree": 0, "too_close_to_tell": 1}, "on_each_pair's_order": {"agree": 1, "disagree": 0}, "mean_difference": -1.9, "mean_absolute_difference_as_percent_of_the_mean_size": 20.0, "mean_absolute_difference_in_changes_between_members_as_percent_of_their_mean_size": 14.6}}}]}